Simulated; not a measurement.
{"film": "amorphous In–Ga–Zn oxide (In:Ga:Zn = 3:2:1)", "defect": "one H in an oxygen vacancy", "series": "Single H atoms in oxygen vacancies in amorphous In–Ga–Zn oxide (In:Ga:Zn = 3:2:1), from site to site", "method": "Plane-wave PAW DFT in our DFT code, at the one k-point (¼, ¼, ¼) and at the film's own fixed lattice. r²SCAN found the structures, with the middle of a smooth cutoff at 330 eV in the searches and then at 540 eV. HSE06, DD-PBE0 and HISS are single points at those structures, at 510 eV. DD-PBE0 has 1/ε∞ = 0.267 of exact exchange, by the film's calculated ε∞, and HISS is a double range-separated hybrid. An even number of electrons was relaxed without spin, and then tested for a lower magnetic state in r²SCAN, but in the hybrids only at saddles with a narrow gap. \"HSE06, relaxed\" is no single point, but has each structure converged again in HSE06. At each charge DFT relaxed starting structures about the site, and for a full shell that stayed there a learned potential proposed more. The lowest form at the site was taken, which needn't be the lowest in the cell. Where hops were searched, it then settled, step by step, into any lower minimum that it reaches with its electrons kept, either over less than 0.2 eV or, if that minimum is no hop away, by a way no higher than its lowest hop. Values are for the settled form unless they say otherwise. Only forms with the H on metal were searched, and a hydroxyl beside trapped electrons may lie lower. Further electrons count as the defect's if a metal within 4.2 Å of the H has a good share of them, so their trap may be a new bond beside it. Some starts at −1 moved metals or an O by 1 to 3 Å to make room for one, and how fast such a form arises is unknown. The learned potential followed up only the first round of those starts, and only where that gave a new or lower form. A hop moves an O or H by over 1.5 Å to another site, or changes what an H is bonded to. It keeps any trapped electrons at every minimum and saddle on its way, and in r²SCAN has a barrier back of at least 0.15 eV. Its barrier is r²SCAN's highest saddle over the start, with no zero-point energy or correction for images. Where it has several, those within 0.1 eV of that one were tested too, and some lower ones, as where its prefactor is large. Its rate adds the waiting time over any of them that lengthens the wait by a quarter or more in some method. An untested one may still be the slowest. A rate is along that one way, and counts no time in any minimum but the start. A hop's end may fall further. A single hop may be undone, so these aren't the activation energies of diffusion. Climbing-image nudged elastic bands (NEBs) ran towards the likeliest neighbouring minima. A saddle was sought at each hump, and any that converged was relaxed down both sides, until saddles, or NEBs with no hump, joined the two ends, or a few rounds had run. The lowest hops found are given, with each sort of end in turn. Rates are from harmonic transition-state theory with quantum modes and no thermal expansion, times Skodje and Truhlar's tunnelling factor for a parabolic barrier. A prefactor is one saddle's rate divided by exp(−barrier/kT), so it includes the zero-point energy, which the barrier leaves out. Every method's rate has r²SCAN's prefactor, in which any other mode within 15 cm⁻¹ of zero counts as 15. The modes are the whole cell's, at the lower cutoff. Structures and charges are r²SCAN's. In, Ga and Zn count as bonded to O within 2.65, 2.35 and 2.5 Å, and to H within 2.45, 2.2 and 2.25. A bond to O is broken or made if it passes that by 0.15 Å on both sides. Coordinates are in Å from the O, the vacant site, the H or the middle of two H.", "film's_making": "The film is modelled by 8 cubic, periodic and stoichiometric cells of 174 atoms, with no surface and no hydrogen of their own. A learned potential cooled each from a melt, at 10 K/ps from 1,900 to 700 K, at no pressure. r²SCAN relaxed the cells to zero pressure, though a cube keeps a shear stress of about 1 GPa, and aged them: it put a vacancy (neutral, and +2) or a proton at each O, or a hydride beside each metal atom, relaxed, undid that and relaxed again, and kept any form that was over 0.04 eV lower with no O–O or metal–metal bond. A wider search can still find lower ones. A sputtered or ALD film isn't made so, and its structure may differ.", "known_errors": "At 34 sites r²SCAN's search was repeated with twice the effort and another seed. Of their 50 lowest barriers, 37 stayed within 0.05 eV. The rest moved by a median of 24%, and three several-fold, mostly as the defect began in another form. At the full cutoff and with opposite finite differences, 12 hops' r²SCAN prefactors moved by 0.08 of a decade (root mean square; 20%), but the harmonic approximation itself wasn't tested. Converged again in cells eight times as large, in r²SCAN at the lower cutoff, 61 barriers moved by 0.10 eV (root mean square; 12% of their mean), and most where the defect rearranges the film widely. Nine more had saddles whose filled level lay over r²SCAN's conduction edge or within 0.3 eV of it, and at least four of those ionised. Even with their electrons kept at the defect, the nine fell by 25% on average (17% in HSE06 at those structures), and two by over 75%. At the same structures, 31 r²SCAN barriers differed in VASP by 0.05 eV (root mean square; 6%). Against the RPA at the same structures, 36 barriers of defects with H were on average 12% lower in r²SCAN, and 7 to 8% in HSE06 and DD-PBE0, while HISS's scattered by 12%. For 24 of bare vacancies, the root mean square difference was 5% in HSE06 and DD-PBE0, 10% in r²SCAN and 14% in HISS.", "lab_check": "We found no measured barrier or rate that is known to be this defect's, so these values are unchecked. Models of films' anneals and transistors' drift that were built on like calculations have missed their tests against measurements.", "cell": {"atoms": "In36 Ga24 Zn12 O102", "side_Å": 13.08, "film's_density_g/cm³": 6.15}, "site": "cell 8, site 126 (InGaZn), an O that was chosen at random, apart from its cell's others, but its defect then led to a lower form of the cell, in which it needn't be a typical one", "charges": [{"charge": "+1", "start": {"vacant_O_site_in_the_perfect_film": {"its_metals_(and_how_many_O_each_has)": "Ga at 1.86 Å (5 O), Zn at 1.91 Å (4 O), In at 2.05 Å (6 O)", "Bader_charge_e": -1.28, "electron's_potential_energy_over_the_mean_at_O_eV": 0.22}, "hydrogen_is": "H on metal", "hydrogen": [{"nearest_O_Å": 2.522, "its_metals": "Ga at 1.67 Å (4 O), In at 2.05 Å (5 O)", "Bader_charge_e": -0.45}]}, "search": "36 relaxations at neighbouring places, 23 NEBs and 30 saddles", "hops": [{"hop": "from H on metal to a hydroxyl", "saddles_on_the_way": 2, "H_moves_Å": [2.2], "film's_change": {"furthest_move": "O by 0.73 Å", "move_over_0.5_Å": "2 O", "bonds_broken": "2 In–O and 1 Ga–O", "bonds_made": "1 In–O and 1 Ga–O"}, "saddle": {"its_unstable_mode_moves_most": "H", "hydrogen": [{"nearest_O_Å": 1.427, "next_O_Å": 2.5, "between_those_O_Å": 2.78, "nearest_O's_metals": "Ga at 1.85 Å (5 O), In at 2.25 Å (6 O)", "its_metals": "Ga at 1.84 Å (3 O), In at 1.94 Å (4 O)", "Bader_charge_e": -0.12}], "atoms_within_3.5_Å_of_the_moving_H_xyz": "H 0.00 0.00 0.00; O -0.40 -0.60 1.23; Ga -0.69 1.70 0.19; In 1.65 -0.48 -0.90; O -2.34 0.87 -0.11; O 2.54 0.64 0.74; In 1.31 0.28 2.41; Ga -0.20 -2.43 1.38; O 1.68 -2.18 0.60; O -0.51 1.99 2.03; Ga -2.75 -0.83 0.79", "imaginary_wavenumber_cm⁻¹": 1272}, "end": {"hydrogen_is": "a hydroxyl", "hydrogen": [{"nearest_O_Å": 0.976, "next_O_Å": 2.36, "between_those_O_Å": 2.61, "nearest_O's_metals": "Ga at 1.87 Å (5 O), Ga at 2.12 Å (6 O), In at 2.64 Å (6 O)", "Bader_charge_e": 0.5}], "trapped_electrons": {"of_the_highest_filled_level": "In with 4 O has 19% (and gains 0.70 e), Ga with 3 O has 14% (and gains 0.50 e)", "closest_of_those_metals": "In–Ga at 2.99 Å, against 3.31 in the perfect film"}}, "end_over_the_start_eV": {"r²SCAN": 0.77, "HSE06": 0.76, "DD-PBE0": 0.78, "HISS": 0.99, "HSE06, relaxed": 0.76}, "barrier_eV": {"r²SCAN": 1.54, "HSE06": 1.65, "DD-PBE0": 1.68, "HISS": 1.9, "HSE06, relaxed": 1.66}, "barrier's_range_across_methods": {"eV": 0.36, "percent_of_their_mean": 21}, "zero-point_change_eV": -0.09, "rates": {"100 °C": {"prefactor_THz": 2000.0, "log10_of_the_rate_per_second": {"r²SCAN": -5.5, "HSE06": -6.9, "DD-PBE0": -7.4, "HISS": -10.3, "HSE06, relaxed": -7.0}, "range_in_decades": 4.8, "H's_rate_over_D's": 3.7}, "250 °C": {"prefactor_THz": 670.0, "log10_of_the_rate_per_second": {"r²SCAN": 0.0, "HSE06": -1.1, "DD-PBE0": -1.4, "HISS": -3.5, "HSE06, relaxed": -1.1}, "range_in_decades": 3.4, "H's_rate_over_D's": 2.1}, "400 °C": {"prefactor_THz": 450.0, "log10_of_the_rate_per_second": {"r²SCAN": 3.1, "HSE06": 2.3, "DD-PBE0": 2.1, "HISS": 0.4, "HSE06, relaxed": 2.3}, "range_in_decades": 2.7, "H's_rate_over_D's": 1.8}}}, {"hop": "from H on metal to a hydroxyl", "saddles_on_the_way": 2, "H_moves_Å": [2.52], "film's_change": {"furthest_move": "O by 0.57 Å", "move_over_0.5_Å": "2 O and 1 Ga", "bonds_broken": "2 In–O and 2 Ga–O", "bonds_made": "1 In–O and 1 Ga–O"}, "saddle": {"its_unstable_mode_moves_most": "H", "hydrogen": [{"nearest_O_Å": 1.39, "next_O_Å": 2.49, "between_those_O_Å": 2.63, "nearest_O's_metals": "Ga at 1.91 Å (4 O), Ga at 2.20 Å (5 O), In at 2.21 Å (6 O)", "its_metals": "In at 2.00 Å (4 O)", "Bader_charge_e": 0.07}], "atoms_within_3.5_Å_of_the_moving_H_xyz": "H 0.00 0.00 0.00; O -1.14 0.52 0.60; In 1.80 -0.88 0.00; Ga 0.09 1.79 1.32; O 0.14 -1.09 2.23; Ga -1.76 -1.21 1.80; O -2.19 -1.99 0.12; O -0.64 3.10 0.25; In -2.49 1.96 -0.38; In -2.15 -1.47 -1.92; O -0.24 -2.10 -2.49; O 2.84 0.14 1.64; O 0.10 0.60 -3.37", "imaginary_wavenumber_cm⁻¹": 1301}, "end": {"hydrogen_is": "a hydroxyl", "hydrogen": [{"nearest_O_Å": 0.973, "next_O_Å": 1.89, "between_those_O_Å": 2.64, "nearest_O's_metals": "Ga at 2.08 Å (4 O), In at 2.17 Å (6 O), Ga at 2.31 Å (6 O)", "Bader_charge_e": 0.58}], "trapped_electrons": {"of_the_highest_filled_level": "Ga with 4 O has 20% (and gains 0.57 e), In with 4 O has 20% (and gains 0.59 e)", "closest_of_those_metals": "Ga–In at 2.83 Å, against 3.31 in the perfect film"}}, "end_over_the_start_eV": {"r²SCAN": 0.39, "HSE06": 0.4, "DD-PBE0": 0.43, "HISS": 0.63, "HSE06, relaxed": 0.41}, "barrier_eV": {"r²SCAN": 1.56, "HSE06": 1.64, "DD-PBE0": 1.67, "HISS": 1.9, "HSE06, relaxed": 1.61}, "barrier's_range_across_methods": {"eV": 0.34, "percent_of_their_mean": 20}, "zero-point_change_eV": -0.11, "rates": {"100 °C": {"prefactor_THz": 20000.0, "log10_of_the_rate_per_second": {"r²SCAN": -4.8, "HSE06": -5.8, "DD-PBE0": -6.3, "HISS": -9.4, "HSE06, relaxed": -5.4}, "range_in_decades": 4.6, "H's_rate_over_D's": 4.7}, "250 °C": {"prefactor_THz": 5400.0, "log10_of_the_rate_per_second": {"r²SCAN": 0.7, "HSE06": 0.0, "DD-PBE0": -0.4, "HISS": -2.6, "HSE06, relaxed": 0.2}, "range_in_decades": 3.3, "H's_rate_over_D's": 2.4}, "400 °C": {"prefactor_THz": 3300.0, "log10_of_the_rate_per_second": {"r²SCAN": 3.8, "HSE06": 3.3, "DD-PBE0": 3.0, "HISS": 1.3, "HSE06, relaxed": 3.5}, "range_in_decades": 2.6, "H's_rate_over_D's": 1.9}}, "notes": ["Its prefactor is unusually large, as the modes are much softer at the saddle. The harmonic rate may be too high, or another of its saddles may limit it."]}, {"hop": "H moves among the metals", "saddles_on_the_way": 1, "H_moves_Å": [3.62], "film's_change": {"furthest_move": "O by 0.56 Å", "move_over_0.5_Å": "1 O"}, "saddle": {"its_unstable_mode_moves_most": "H", "hydrogen": [{"nearest_O_Å": 2.357, "its_metals": "Zn at 1.57 Å (3 O)", "Bader_charge_e": -0.35}], "atoms_within_3.5_Å_of_the_moving_H_xyz": "H 0.00 0.00 0.00; Zn -0.94 0.71 -1.04; O -2.09 0.05 1.08; O 0.82 0.42 -2.28; O 0.84 0.45 2.29; In 0.66 2.38 1.53; O 2.92 0.14 0.24; Ga -1.71 -1.52 1.96; Ga 2.38 -0.45 1.84; O 1.49 2.81 -0.28; In 2.69 -0.68 -1.64; Zn 1.06 2.31 -2.11; O -2.85 0.56 -1.72; O -0.87 2.62 -1.95", "imaginary_wavenumber_cm⁻¹": 301}, "end": {"hydrogen_is": "H on metal", "hydrogen": [{"nearest_O_Å": 2.353, "its_metals": "Zn at 1.66 Å (4 O), In at 1.88 Å (5 O), In at 2.41 Å (5 O)", "Bader_charge_e": -0.44}]}, "end_over_the_start_eV": {"r²SCAN": 1.39, "HSE06": 1.35, "DD-PBE0": 1.35, "HISS": 1.32, "HSE06, relaxed": 1.36}, "barrier_eV": {"r²SCAN": 2.05, "HSE06": 2.14, "DD-PBE0": 2.15, "HISS": 2.23, "HSE06, relaxed": 2.14}, "barrier's_range_across_methods": {"eV": 0.19, "percent_of_their_mean": 9}, "zero-point_change_eV": -0.04, "rates": {"100 °C": {"prefactor_THz": 200.0, "log10_of_the_rate_per_second": {"r²SCAN": -13.3, "HSE06": -14.6, "DD-PBE0": -14.7, "HISS": -15.9, "HSE06, relaxed": -14.6}, "range_in_decades": 2.5, "H's_rate_over_D's": 1.4}, "250 °C": {"prefactor_THz": 190.0, "log10_of_the_rate_per_second": {"r²SCAN": -5.4, "HSE06": -6.3, "DD-PBE0": -6.4, "HISS": -7.2, "HSE06, relaxed": -6.3}, "range_in_decades": 1.8, "H's_rate_over_D's": 1.4}, "400 °C": {"prefactor_THz": 190.0, "log10_of_the_rate_per_second": {"r²SCAN": -1.0, "HSE06": -1.7, "DD-PBE0": -1.8, "HISS": -2.4, "HSE06, relaxed": -1.7}, "range_in_decades": 1.4, "H's_rate_over_D's": 1.3}}}]}], "note_on_the_runs": "A run of rough relaxations has up to four, with the time of all and the steps of the longest.", "run_times": ["rough r²SCAN relaxations of a search, in our DFT code, 41 runs (174 atoms): 474 to 2,868 s each on 4 vCPUs (AMD EPYC, Intel Xeon).", "rough r²SCAN bands, with their saddles and descents, in our DFT code, 39 runs (174 atoms): 173 to 2,760 s each on 8 vCPUs (AMD EPYC, Intel Xeon).", "rough r²SCAN bands, with their saddles and descents, in our DFT code, 43 runs (174 atoms): 288 to 4,567 s each on 4 vCPUs (AMD EPYC, Intel Xeon).", "rough r²SCAN bands, with their saddles and descents, in our DFT code, 35 runs (174 atoms): 12 to 115 s each on one H100.", "rough r²SCAN relaxations of a search, in our DFT code, 9 runs (174 atoms): 23 to 39 s each on one H100.", "r²SCAN saddle search and single point, in our DFT code, 3 runs (174 atoms): 233 to 357 s each on 8 vCPUs (AMD EPYC, Intel Xeon).", "single points in HSE06, DD-PBE0, HISS, with the search for lower states, in our DFT code, 6 runs (174 atoms): 40 to 57 s each on one H100.", "HSE06 saddle search and single point, in our DFT code, 3 runs (174 atoms): 32 to 49 s each on one H100.", "r²SCAN relaxation and single point, in our DFT code, 3 runs (174 atoms): 202 to 241 s each on 8 vCPUs (AMD EPYC).", "HSE06 relaxation and single point, in our DFT code, 3 runs (174 atoms): 23 to 33 s each on one H100.", "the whole cell's rough r²SCAN force constants, by finite differences, in our DFT code, 4 runs (174 atoms): 224 to 235 s each on one H100."]}